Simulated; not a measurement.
{"series": "The cleavage of hcp crystals on (0 0 0 1), with Te on their sites, 1 in 4 cells", "what_changes": "the crystal", "about": "These values are gathered from the members' own records, and the series may have further members that aren't given here. A pair of members is compared in the methods that have both. The methods disagree on it if two put it in opposite orders, each by more than any stated margin, and it's otherwise too close to tell if one is within that margin. Signs are counted likewise. A percentage is null where the mean size is within the margin. Agreement between methods doesn't show that they're right.", "quantities": [{"quantity": "the change in the relaxed work of separation, in eV for each guest", "methods_and_checks": [{"for": ["Co"], "about": "The work of separation is the energy to part the crystal at a cut, per unit area, and so is the sum of the two new faces' energies. The rigid one moves the two sides apart with no atom relaxed, and the traction is its slope with the opening. The relaxed work's change for each guest is the guest's energy on the new face less that in the crystal, which is the segregation energy in Rice and Wang's theory of embrittlement. A negative one weakens the crystal. The number of guests is fixed, as in a fast fracture, and every cell is neutral. PBEsol relaxed a member in VASP 6.6.1 (a patched build), and any other functional is a single point on its structures, strained to its own lattice but for HSE06 and r²SCAN+rVV10. On the cases calculated so far, the main method missed its check against published measurements, most of them taken from abstracts or at second hand: against solutes' measured enthalpies of segregation to elements' surfaces, the sign was right in 63 of 69. The size was off by 85% (0.33 eV) at the median of 30, and typically 1.7 times the measured one, and the order was right in 87% of the pairs whose measurements differ by over 30%."}, {"for": ["Ru"], "about": "The work of separation is the energy to part the crystal at a cut, per unit area, and so is the sum of the two new faces' energies. The rigid one moves the two sides apart with no atom relaxed, and the traction is its slope with the opening. The relaxed work's change for each guest is the guest's energy on the new face less that in the crystal, which is the segregation energy in Rice and Wang's theory of embrittlement. A negative one weakens the crystal. The number of guests is fixed, as in a fast fracture, and every cell is neutral. r²SCAN relaxed a member in VASP 6.6.1 (a patched build), and any other functional is a single point on its structures, strained to its own lattice but for HSE06 and r²SCAN+rVV10. On the cases calculated so far, the main method missed its check against published measurements, most of them taken from abstracts or at second hand: against solutes' measured enthalpies of segregation to elements' surfaces, the sign was right in 63 of 69. The size was off by 85% (0.33 eV) at the median of 30, and typically 1.7 times the measured one, and the order was right in 87% of the pairs whose measurements differ by over 30%."}], "members": [{"member": "Co", "PBEsol": -2.59, "r2SCAN": -3.29, "RPBE": -2.67, "r2SCAN+rVV10": -3.27}, {"member": "Ru", "r2SCAN": -2.98, "PBEsol": -2.78, "RPBE": -2.74, "r2SCAN+rVV10": -2.97}], "agreement": {"margin": 0.03, "all methods": {"on_each_member's_sign": {"agree": 2, "disagree": 0}, "on_each_pair's_order": {"agree": 0, "disagree": 1}}, "r2SCAN against PBEsol": {"on_each_member's_sign": {"agree": 2, "disagree": 0}, "on_each_pair's_order": {"agree": 0, "disagree": 1}, "mean_difference": -0.45, "mean_absolute_difference_as_percent_of_the_mean_size": 16.8, "mean_absolute_difference_in_changes_between_members_as_percent_of_their_mean_size": 263.2}, "RPBE against PBEsol": {"on_each_member's_sign": {"agree": 2, "disagree": 0}, "on_each_pair's_order": {"agree": 1, "disagree": 0}, "mean_difference": -0.02, "mean_absolute_difference_as_percent_of_the_mean_size": 2.2, "mean_absolute_difference_in_changes_between_members_as_percent_of_their_mean_size": 63.2}, "r2SCAN+rVV10 against PBEsol": {"on_each_member's_sign": {"agree": 2, "disagree": 0}, "on_each_pair's_order": {"agree": 0, "disagree": 1}, "mean_difference": -0.435, "mean_absolute_difference_as_percent_of_the_mean_size": 16.2, "mean_absolute_difference_in_changes_between_members_as_percent_of_their_mean_size": 257.9}}}, {"quantity": "the change in the peak of the rigid traction, in per cent", "methods_and_checks": [{"for": ["Co"], "about": "The work of separation is the energy to part the crystal at a cut, per unit area, and so is the sum of the two new faces' energies. The rigid one moves the two sides apart with no atom relaxed, and the traction is its slope with the opening. The relaxed work's change for each guest is the guest's energy on the new face less that in the crystal, which is the segregation energy in Rice and Wang's theory of embrittlement. A negative one weakens the crystal. The number of guests is fixed, as in a fast fracture, and every cell is neutral. PBEsol relaxed a member in VASP 6.6.1 (a patched build), and any other functional is a single point on its structures, strained to its own lattice but for HSE06 and r²SCAN+rVV10. On the cases calculated so far, the main method missed its check against published measurements, most of them taken from abstracts or at second hand: against solutes' measured enthalpies of segregation to elements' surfaces, the sign was right in 63 of 69. The size was off by 85% (0.33 eV) at the median of 30, and typically 1.7 times the measured one, and the order was right in 87% of the pairs whose measurements differ by over 30%."}, {"for": ["Ru"], "about": "The work of separation is the energy to part the crystal at a cut, per unit area, and so is the sum of the two new faces' energies. The rigid one moves the two sides apart with no atom relaxed, and the traction is its slope with the opening. The relaxed work's change for each guest is the guest's energy on the new face less that in the crystal, which is the segregation energy in Rice and Wang's theory of embrittlement. A negative one weakens the crystal. The number of guests is fixed, as in a fast fracture, and every cell is neutral. r²SCAN relaxed a member in VASP 6.6.1 (a patched build), and any other functional is a single point on its structures, strained to its own lattice but for HSE06 and r²SCAN+rVV10. On the cases calculated so far, the main method missed its check against published measurements, most of them taken from abstracts or at second hand: against solutes' measured enthalpies of segregation to elements' surfaces, the sign was right in 63 of 69. The size was off by 85% (0.33 eV) at the median of 30, and typically 1.7 times the measured one, and the order was right in 87% of the pairs whose measurements differ by over 30%."}], "members": [{"member": "Co", "PBEsol": -24.6, "r2SCAN": -30.7, "RPBE": -28.5, "r2SCAN+rVV10": -29.1}, {"member": "Ru", "r2SCAN": -25.0, "PBEsol": -23.0, "RPBE": -25.4, "r2SCAN+rVV10": -23.9}], "agreement": {"margin": 1.0, "all methods": {"on_each_member's_sign": {"agree": 2, "disagree": 0}, "on_each_pair's_order": {"agree": 1, "disagree": 0}}, "r2SCAN against PBEsol": {"on_each_member's_sign": {"agree": 2, "disagree": 0}, "on_each_pair's_order": {"agree": 1, "disagree": 0}, "mean_difference": -4.05, "mean_absolute_difference_as_percent_of_the_mean_size": 17.0, "mean_absolute_difference_in_changes_between_members_as_percent_of_their_mean_size": 256.2}, "RPBE against PBEsol": {"on_each_member's_sign": {"agree": 2, "disagree": 0}, "on_each_pair's_order": {"agree": 1, "disagree": 0}, "mean_difference": -3.15, "mean_absolute_difference_as_percent_of_the_mean_size": 13.2, "mean_absolute_difference_in_changes_between_members_as_percent_of_their_mean_size": 93.7}, "r2SCAN+rVV10 against PBEsol": {"on_each_member's_sign": {"agree": 2, "disagree": 0}, "on_each_pair's_order": {"agree": 1, "disagree": 0}, "mean_difference": -2.7, "mean_absolute_difference_as_percent_of_the_mean_size": 11.3, "mean_absolute_difference_in_changes_between_members_as_percent_of_their_mean_size": 225.0}}}]}